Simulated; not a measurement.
{"material": "I4/mmm Ba₄As₂O(001) on P2₁ HfZrO₄(001) [ferroelectric hafnia (100)]", "family": "junctions of semiconductors and insulators", "design": {"substrate": "HfZrO4 P2_1", "film": "Ba4As2O", "fit": 1}, "method": "One abrupt interface between two stoichiometric slabs in vacuum, at 0 K, with the film strained to the substrate. Indices are on the axes of each space group's standard setting. Each crystal was relaxed beforehand in r²SCAN+rVV10 in VASP. The learned potential PET-MAD ranked its faces and endings, and with D3 chose the arrangement, and but for magnetic metals and some other magnets set the film's thinning and inner displacements and each slab's far face, which DFT holds as they are. r²SCAN+rVV10 in our DFT code (PAW, 480 eV, dipole correction) relaxed up to 6 Å on each side of the interface, and the same atoms of each slab alone, for up to three pairs of endings. The values are those of the pair with the highest work of separation less the cost of its two cuts, which is the potential's less what the bare slabs gain in DFT. Band edges are those of the unstrained bulk crystals in HSE06, plus any spin–orbit shift from r²SCAN in VASP, lined up by the atoms' potentials in each slab's middle, and followed to the interface along any field there.", "check_against_measurements": {"summary": "The valence offsets were compared with published measurements on 103 pairs, whatever face was measured, and the conduction offsets on 40, many of them derived from measured gaps. They were 0.91 and 0.93 eV off (root mean square). Half of the valence offsets were within 0.38 eV, but 19 missed by over 1 eV, and the worst by 3.9 eV. Sorted afterwards, those with a face that is said to be made neutral by a partly filled plane, or with a warning of a field, did no better than predicting no change, and those with a gap of over 6 eV were about 1.2 eV off. The work and the dipole are unchecked. About a fifth of the library was added after this comparison: most of its magnets, ordered alloys and semimetals, every crystal of over 24 atoms, and those with Pr, Nd or a noble gas.", "properties": {"valence offset": {"bar": "missed, with a mean error in a change of 0.92 eV, against a bar of 0.35 and 1.76 for predicting no change", "least_change_taken_as_resolved": "0.95 eV"}, "conduction offset": {"bar": "missed, with a mean error in a change of 0.70 eV, against a bar of 0.35 and 1.42 for predicting no change", "least_change_taken_as_resolved": "0.95 eV"}}}, "known_limit": "Our DFT code often warns that a k-mesh, which is shifted off Γ, lacks the crystal's symmetry. For 107 bulk crystals with that warning, the HSE06 gaps were within 0.1 eV of VASP's. Its effect on the slabs is untested.", "warnings": ["Under this face, HfZrO₄'s ordered cell has planes with unlike shares of Hf and Zr, where a random alloy's are alike. So its bare levels and the values belong to this ordering and ending, and needn't be the alloy's.", "HfZrO₄ is a small ordered cell, which stands for a crystal whose mixed atoms are usually disordered. Its gap and band edges may differ from a random one's by a few tenths of an eV.", "Nothing tests how far the two crystals would react in time, or whether this interface could be grown. Other faces, endings or oxygen contents can give very different values."], "caution": "Some of these results are doubtful; see the notes after them.", "substrate": {"formula": "HfZrO4", "space_group": "P2_1", "lattice_lengths_A": [5.039, 5.06, 5.247], "face": "(001)", "cells_in_the_ending": 1, "outer_planes_before_relaxing": "O, O at 0.5 Å, Hf at 1.0 Å, Hf at 1.4 Å (the cut goes through a plane of O₂, and leaves it partly filled, with O)", "on_the_relaxed_bare_face": "each element's outermost atom lies at a depth of 0.0 Å for O, 0.9 Å for Hf and 3.5 Å for Zr", "hse06_gap_eV": 5.72, "r2scan_rvv10_gap_without_spin_orbit_coupling_eV": 4.6, "spin_orbit_coupling_included": true, "bare_ionisation_energy_eV": 8.74, "bare_electron_affinity_eV": 3.02}, "film": {"formula": "Ba4As2O", "space_group": "I4/mmm", "lattice_lengths_A": [5.136, 5.136, 17.242], "face": "(001)", "cells_in_the_ending": 1, "outer_planes_before_relaxing": "Ba, As at 0.7 Å", "on_the_relaxed_bare_face": "each element's outermost atom lies at a depth of 0.0 Å for Ba, 0.7 Å for As and 2.5 Å for O", "note": "The lattice lengths are the unstrained crystal's, and the bare levels the strained film's.", "hse06_gap_eV": 1.13, "r2scan_rvv10_gap_without_spin_orbit_coupling_eV": 0.94, "spin_orbit_coupling_included": true, "bare_ionisation_energy_eV": 3.17, "bare_electron_affinity_eV": 2.04}, "fit": "1 cell of Ba₄As₂O(001) on 1 of HfZrO₄(001), with [100] along [100], in 25.5 Å² and 69 atoms; the film is strained by −1.5% and −1.9% in the plane and +1.1% along its normal", "values": {"valence_offset_eV": 4.0, "conduction_offset_eV": -0.59, "work_of_separation_J_per_m2": 1.0, "shortest_distance_across_A": 2.64, "interface_dipole_eV": -1.57, "alignment": "straddling (type I), with the lower conduction edge in Ba₄As₂O and the higher valence edge in Ba₄As₂O"}, "standard_errors": {}, "definitions": {"valence_offset_eV": "The film's valence edge less the substrate's.", "conduction_offset_eV": "The film's conduction edge less the substrate's.", "work_of_separation_J_per_m2": "The energy to part the interface into two relaxed slabs, with the film still strained.", "shortest_distance_across_A": "The shortest distance between an atom of the substrate and one of the film.", "interface_dipole_eV": "How far joining raises the film's levels against the substrate's, from where a common vacuum level puts them."}, "search": ["the learned potential PET-MAD, with D3's dispersion, relaxed 32 placings of 2 pairs of endings, and has a work of separation of 1.08 J/m² for this one", "HfZrO₄ ends, before relaxing and in one cell of its face, in O, O at 0.5 Å, Hf at 1.0 Å, Hf at 1.4 Å (the cut goes through a plane of O₂, and leaves it partly filled, with O)", "Ba₄As₂O ends, before relaxing and in one cell of its face, in Ba, As at 0.7 Å", "HfZrO₄'s indices are on its ordered cell's axes, and its (001) is the (100) face of its parent ferroelectric hafnia"], "other_endings": ["in the same DFT with HfZrO₄ ending in O, O at 0.5 Å, Zr at 1.1 Å, Zr at 1.4 Å (the cut goes through a plane of O₂, and leaves it partly filled, with O), which ranks 0.09 J/m² behind: valence offset +3.93 eV, conduction offset −0.65 eV, dipole −1.47 eV and work of separation 0.91 J/m², with a bare ionisation energy of 8.58 eV for HfZrO₄ and Ba–O nearest across (its joined cell's furthest atom, of O, moved 0.81 Å)"], "bonding": "shortest distance across 2.64 Å (Ba–O, the film's atom first); contacts within 1.17 times their covalent radii and 0.7 Å of both atoms' shortest: Ba–O 7.8 per nm² at 2.64–2.67 Å, As–Hf 3.9 per nm² at 3.01 Å", "structure": {"cell_A": [[5.039, 0.0, 0.0], [0.0, 5.06, 0.0], [0.0, 0.0, 60.48]], "symbols": "O O Zr Zr O O O O Hf Hf O O O O Zr Zr O O O O Hf Hf O O O O Zr Zr O O O O Hf Hf O O O O Zr Zr O O O O Hf Hf O O Ba As Ba Ba O As Ba Ba As Ba Ba O As Ba Ba As Ba Ba O As Ba", "substrate_atoms": 48, "positions_from_the_learned_potential_A": [[5.01, 1.25, 7.1], [2.55, 3.94, 7.28], [3.82, 2.53, 8.06], [1.22, 0.05, 8.21], [2.29, 1.61, 8.91], [4.96, 3.79, 9.18], [4.92, 1.27, 9.7], [2.31, 4.19, 10.03], [1.2, 2.53, 10.64], [3.86, 0.02, 10.95], [2.83, 1.75, 11.53], [0.19, 3.79, 11.94], [0.18, 1.27, 12.26], [2.89, 4.36, 12.74], [3.86, 2.51, 13.27], [1.18, 5.04, 13.6], [2.14, 1.83, 14.13], [4.84, 3.78, 14.68], [4.83, 1.25, 14.85], [2.17, 4.34, 15.37], [1.16, 2.52, 15.89], [3.87, 5.05, 16.23], [2.86, 1.8, 16.75], [0.2, 3.78, 17.28], [0.19, 1.25, 17.45], [2.9, 4.36, 17.99], [3.86, 2.51, 18.52], [1.18, 5.04, 18.85], [2.14, 1.83, 19.38], [4.84, 3.78, 19.92], [4.83, 1.25, 20.09], [2.17, 4.34, 20.62], [1.16, 2.52, 21.14], [3.87, 5.05, 21.48], [2.86, 1.8, 22.0], [0.16, 3.79, 22.47], [0.16, 1.22, 22.87], [2.84, 4.28, 23.26], [3.81, 2.56, 23.76], [1.16, 4.97, 24.15], [2.39, 1.5, 24.74], [0.23, 3.35, 24.95], [0.09, 0.77, 25.96], [2.68, 3.96, 26.09], [1.41, 2.38, 26.4], [3.94, 4.88, 27.29], [2.57, 1.34, 27.66], [0.23, 3.35, 27.71], [1.42, 2.37, 53.38], [3.94, 4.89, 52.63], [1.42, 4.9, 50.36], [3.94, 2.36, 50.35], [1.42, 2.37, 50.81], [3.94, 4.89, 47.82], [1.42, 2.36, 47.14], [3.94, 4.89, 44.54], [1.42, 2.36, 43.86], [3.94, 2.36, 41.48], [1.42, 4.89, 41.48], [3.94, 4.89, 41.48], [1.42, 2.36, 39.1], [3.94, 4.89, 38.42], [1.42, 2.36, 35.82], [3.94, 4.89, 35.14], [1.42, 4.89, 32.78], [3.94, 2.36, 32.77], [1.42, 2.36, 33.08], [3.94, 4.9, 30.38], [1.43, 2.35, 29.79]], "relaxed_positions_A": [[5.01, 1.25, 7.1], [2.55, 3.94, 7.28], [3.82, 2.53, 8.06], [1.22, 0.05, 8.21], [2.29, 1.61, 8.91], [4.96, 3.79, 9.18], [4.92, 1.27, 9.7], [2.31, 4.19, 10.03], [1.2, 2.53, 10.64], [3.86, 0.02, 10.95], [2.83, 1.75, 11.53], [0.19, 3.79, 11.94], [0.18, 1.27, 12.26], [2.89, 4.36, 12.74], [3.86, 2.51, 13.27], [1.18, 5.04, 13.6], [2.14, 1.83, 14.13], [4.84, 3.78, 14.68], [4.83, 1.25, 14.85], [2.17, 4.34, 15.37], [1.16, 2.52, 15.89], [3.87, 5.05, 16.23], [2.86, 1.8, 16.75], [0.2, 3.78, 17.28], [0.19, 1.25, 17.45], [2.9, 4.36, 17.99], [3.86, 2.51, 18.52], [1.18, 5.04, 18.85], [2.14, 1.83, 19.38], [4.84, 3.78, 19.92], [4.83, 1.25, 20.09], [2.17, 4.34, 20.62], [1.16, 2.52, 21.14], [3.87, 5.05, 21.48], [2.86, 1.8, 22.0], [0.17, 3.79, 22.44], [0.17, 1.22, 22.85], [2.86, 4.29, 23.24], [3.83, 2.57, 23.78], [1.19, 4.99, 24.17], [2.4, 1.52, 24.73], [0.25, 3.36, 24.92], [0.11, 0.79, 25.95], [2.68, 3.98, 26.05], [1.42, 2.4, 26.41], [3.94, 4.9, 27.29], [2.58, 1.36, 27.63], [0.23, 3.37, 27.68], [1.42, 2.38, 53.34], [3.93, 4.9, 52.58], [1.41, 4.91, 50.32], [3.93, 2.38, 50.31], [1.42, 2.38, 50.77], [3.94, 4.9, 47.78], [1.42, 2.37, 47.1], [3.94, 4.9, 44.5], [1.42, 2.37, 43.82], [3.94, 2.37, 41.44], [1.42, 4.9, 41.44], [3.94, 4.9, 41.44], [1.42, 2.37, 39.06], [3.94, 4.9, 38.38], [1.42, 2.37, 35.78], [3.94, 4.9, 35.1], [1.42, 4.9, 32.77], [3.94, 2.37, 32.76], [1.42, 2.37, 32.99], [3.93, 4.91, 30.29], [1.43, 2.37, 29.81]], "largest_force_eV_per_A": 0.012}, "notes_on_the_results": {"warnings": ["HfZrO₄'s bare levels, and so the dipole, are those of its partly filled plane, and may be far from a real surface's. So may the line-up, where the crystals hardly bond."]}, "run_times": ["structure search with the learned potential PET-MAD and D3 (69 atoms): 193 s on 16 vCPUs (AMD EPYC).", "r²SCAN+rVV10 potentials and edges of a bulk crystal in our DFT code, 2 runs (7 to 12 atoms): 6 to 9 s each on 16 vCPUs (AMD EPYC).", "HSE06 band edges of a bulk crystal in our DFT code, 2 runs (7 to 12 atoms): 10 to 15 s each on 16 vCPUs (AMD EPYC, Intel Xeon).", "r²SCAN+rVV10 relaxation of a slab in our DFT code, 5 runs (21 to 69 atoms): 40 to 610 s each on 16 vCPUs (AMD EPYC, Intel Xeon).", "r²SCAN+rVV10 single point of a slab in our DFT code, 5 runs (21 to 69 atoms): 20 to 110 s each on 16 vCPUs (AMD EPYC, Intel Xeon)."]}